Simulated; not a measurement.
{"material": "amorphous Si₄₈Sr₂₉Ta₂₃ oxynitride with 32% N", "family": "silicate, aluminate and oxynitride glasses", "design": {"Al": 0, "Mg": 0, "Sr": 29, "La": 0, "Y": 0, "Sc": 0, "Ta": 23, "Ti": 0, "nitrogen": 32}, "nominal_atomic_percent": {"Si": 18.65, "Sr": 11.27, "Ta": 8.94, "O": 41.58, "N": 19.56}, "method": "One small cell of this glass, which a learned potential quenched from the melt. r²SCAN in the DFT code relaxed the atoms without spin, in a cell whose volume the potential had set, and HSE06 was run on the result. A gap lies between a cell's highest filled and lowest empty levels at Γ, so tail and defect states count. The formation energy is from the elements' crystals and O₂ and N₂ molecules, with no correction. The quench is many orders of magnitude faster than any real melt's, and the glass has no hydrogen or pores, so a deposited film may be denser or lighter. This composition may crystallise, unmix or lose nitrogen when it is really melted.", "check_against_measurements": "None of these values has been checked against measurements.", "atoms_in_the_cell": {"N": 15, "O": 33, "Si": 15, "Sr": 8, "Ta": 7}, "shows_crystalline_order": false, "formation_energy_ev_per_atom": -2.404, "r2scan_gap_ev": 2.438, "hse06_gap_ev": 3.366, "relaxation": {"converged": true, "steps": 14, "energy_change_ev": -0.302, "largest_force_left_ev_per_angstrom": 0.029}, "structure_from_the_learned_potential": {"cubic_cell_side_angstrom": 10.441, "positions_angstrom": {"N": [[6.918, 7.43, 5.345], [9.935, 5.867, 9.896], [6.703, 1.988, 10.094], [3.769, 8.652, 1.077], [7.366, 6.05, 8.588], [2.103, 6.581, 0.147], [7.858, 9.885, 1.103], [8.963, 9.354, 4.27], [4.936, 6.281, 10.264], [2.484, 7.659, 5.943], [7.055, 1.927, 2.468], [6.537, 5.797, 3.002], [2.404, 0.469, 6.935], [1.486, 3.829, 0.204], [8.629, 3.521, 3.848]], "O": [[3.601, 8.446, 9.08], [5.613, 3.782, 8.253], [8.547, 9.508, 6.687], [3.233, 2.82, 8.805], [6.374, 3.528, 5.075], [0.582, 5.475, 2.111], [0.414, 9.775, 8.527], [5.296, 1.157, 7.341], [8.614, 3.456, 9.172], [4.467, 6.578, 4.459], [3.571, 9.153, 3.921], [7.881, 1.426, 5.611], [4.993, 0.219, 9.999], [4.867, 0.244, 2.261], [0.93, 4.328, 7.917], [1.862, 2.003, 4.657], [0.51, 10.048, 1.391], [4.5, 6.35, 7.102], [4.605, 3.548, 2.976], [10.257, 0.957, 5.992], [2.495, 0.3, 9.825], [0.81, 1.875, 8.775], [7.183, 4.297, 1.036], [9.165, 2.609, 1.111], [9.686, 1.115, 3.111], [2.837, 4.89, 5.444], [1.606, 7.498, 3.323], [9.586, 7.708, 2.087], [5.773, 8.278, 2.944], [8.717, 3.856, 6.561], [9.58, 6.681, 7.003], [1.256, 9.809, 4.645], [9.856, 6.545, 4.399]], "Si": [[0.147, 6.799, 2.971], [4.459, 9.146, 2.561], [3.679, 9.711, 10.175], [7.896, 3.155, 0.151], [1.57, 0.435, 8.409], [3.576, 7.268, 10.401], [1.612, 3.331, 9.049], [2.172, 8.487, 4.519], [7.93, 3.095, 5.357], [6.007, 7.006, 4.006], [1.419, 0.733, 5.573], [8.696, 2.311, 2.694], [8.918, 0.142, 5.454], [0.892, 5.411, 0.367], [3.492, 6.313, 5.78]], "Sr": [[1.411, 1.765, 1.8], [0.469, 4.192, 5.428], [3.277, 5.472, 2.43], [8.944, 0.885, 8.471], [1.119, 7.51, 8.308], [7.557, 6.746, 0.83], [4.482, 9.269, 6.697], [4.071, 2.761, 5.516]], "Ta": [[8.698, 7.785, 5.575], [9.412, 9.682, 2.27], [6.436, 0.677, 1.17], [9.089, 5.204, 8.328], [5.029, 2.061, 8.863], [5.559, 5.649, 8.565], [6.428, 3.925, 3.042]]}}, "structure_relaxed_by_dft": {"cubic_cell_side_angstrom": 10.441, "positions_angstrom": {"N": [[6.933, 7.372, 5.385], [9.954, 5.883, 9.872], [6.733, 1.964, 10.063], [3.879, 8.593, 1.06], [7.399, 6.059, 8.592], [2.112, 6.61, 0.083], [7.813, 9.852, 1.062], [9.01, 9.332, 4.301], [4.958, 6.268, 10.15], [2.519, 7.661, 5.914], [7.053, 1.915, 2.445], [6.651, 5.886, 2.979], [2.326, 0.337, 7.146], [1.534, 3.894, 0.235], [8.71, 3.497, 3.803]], "O": [[3.59, 8.474, 9.082], [5.625, 3.773, 8.274], [8.475, 9.495, 6.712], [3.234, 2.757, 8.867], [6.458, 3.591, 5.02], [0.577, 5.538, 2.092], [0.242, 9.822, 8.698], [5.274, 1.201, 7.288], [8.643, 3.478, 9.174], [4.499, 6.624, 4.379], [3.527, 9.156, 3.861], [7.886, 1.414, 5.54], [4.928, 0.267, 9.96], [4.809, 0.267, 2.212], [0.962, 4.269, 7.929], [1.889, 2.028, 4.953], [0.444, 9.87, 1.402], [4.526, 6.33, 7.025], [4.715, 3.645, 2.966], [10.234, 0.909, 6.1], [2.402, 0.207, 9.998], [0.806, 1.871, 9.003], [7.204, 4.287, 1.021], [9.167, 2.586, 1.083], [9.706, 1.057, 3.034], [2.883, 4.908, 5.301], [1.507, 7.575, 3.317], [9.462, 7.667, 2.1], [5.825, 8.384, 3.018], [8.753, 3.82, 6.551], [9.615, 6.662, 7.018], [1.306, 9.846, 4.758], [9.805, 6.54, 4.404]], "Si": [[0.078, 6.821, 2.98], [4.481, 9.164, 2.556], [3.676, 9.698, 10.218], [7.907, 3.142, 0.126], [1.469, 0.397, 8.593], [3.601, 7.249, 10.351], [1.632, 3.341, 9.091], [2.154, 8.507, 4.512], [7.996, 3.092, 5.319], [6.056, 7.054, 3.99], [1.413, 0.709, 5.758], [8.708, 2.261, 2.672], [8.913, 0.112, 5.489], [0.903, 5.46, 0.374], [3.527, 6.329, 5.692]], "Sr": [[1.188, 1.667, 1.429], [0.523, 4.188, 5.453], [3.255, 5.419, 2.424], [8.868, 0.963, 8.441], [1.074, 7.61, 8.308], [7.55, 6.758, 0.715], [4.415, 9.271, 6.792], [4.158, 2.791, 5.336]], "Ta": [[8.702, 7.774, 5.615], [9.337, 9.635, 2.268], [6.43, 0.682, 1.17], [9.115, 5.215, 8.321], [5.033, 2.059, 8.847], [5.592, 5.646, 8.479], [6.539, 4.024, 3.002]]}}, "run_times": ["a learned potential's quench at 7 K/ps in LAMMPS, 4 melts to a run, 4 runs (399 to 401 atoms): 3,568 to 4,222 s each on 4 vCPUs (AMD EPYC).", "a learned potential's quench of 6 small cells in LAMMPS (77 atoms): 264 s on 4 vCPUs (AMD EPYC).", "r²SCAN relaxation, 6 runs (77 to 82 atoms): 49 to 181 s each on 16 vCPUs (AMD EPYC, Intel Xeon).", "r²SCAN single point, 6 runs (77 to 82 atoms): 7 to 11 s each on 16 vCPUs (AMD EPYC).", "HSE06 single point, 6 runs (77 to 82 atoms): 13 to 23 s each on 16 vCPUs (AMD EPYC)."]}